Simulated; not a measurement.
{"series": "On the (10-14) face of a dichloride of the CdCl₂ type, a metal atom takes 1 NMe₃", "what_changes": "the compound", "about": "These values are gathered from the members' own records, and the series may have further members that aren't given here. A pair of members is compared in the methods that have both. The methods disagree on it if two put it in opposite orders, each by more than any stated margin, and it's otherwise too close to tell if one is within that margin. Signs are counted likewise. A percentage is null where the mean size is within the margin. Agreement between methods doesn't show that they're right.", "quantities": [{"quantity": "the energy to take up the last ligand, in eV", "methods_and_checks": ["A model of a step in thermal atomic layer etching. Materials and reagents are varied systematically, so this pair needn't be a known or workable etch. Each value is the energy of its equation's right side less the left, so a large positive one is a very unfavourable step. What isn't in square brackets is a gas. Each gas is the one written molecule, though some would condense or form dimers, as those of Al and Ga do strongly. Plane-wave PAW DFT, with no zero-point terms. Learned potentials proposed the structures, r²SCAN+rVV10 converged them, and any other method is a single point on those. RPBE has no dispersion term, so can put a state that dispersion binds, as it does a large adsorbed molecule, far too high. This sort of step hasn't been checked against measurements on surfaces. With two or more ligands on the atom, one search alone can miss a far lower form. "], "members": [{"member": "CoCl₂", "note": "[surface] + NMe₃ → [Co with 1 NMe₃]. NMe₃ is trimethylamine. HSE06-D3(BJ) is less sure here.", "r²SCAN+rVV10": -1.17, "HSE06-D3(BJ)": -1.1, "rev-vdW-DF2": -1.04, "RPBE": -0.2, "ωB97M-V": -1.25}, {"member": "MgCl₂", "note": "[surface] + NMe₃ → [Mg with 1 NMe₃]. NMe₃ is trimethylamine.", "r²SCAN+rVV10": -1.13, "HSE06-D3(BJ)": -1.12, "rev-vdW-DF2": -1.03, "RPBE": -0.35, "ωB97M-V": -1.21}, {"member": "MnCl₂", "note": "[surface] + NMe₃ → [Mn with 1 NMe₃]. NMe₃ is trimethylamine.", "r²SCAN+rVV10": -1.15, "HSE06-D3(BJ)": -1.12, "rev-vdW-DF2": -1.04, "RPBE": -0.31, "ωB97M-V": -1.23}, {"member": "NiCl₂", "note": "[surface] + NMe₃ → [Ni with 1 NMe₃]. NMe₃ is trimethylamine.", "r²SCAN+rVV10": -1.29, "HSE06-D3(BJ)": -1.17, "rev-vdW-DF2": -1.16, "RPBE": -0.29, "ωB97M-V": -1.33}], "agreement": {"margin": 0.03, "all methods but RPBE": {"on_each_member's_sign": {"agree": 4, "disagree": 0}, "on_each_pair's_order": {"agree": 3, "disagree": 0, "too_close_to_tell": 3}}, "all methods": {"on_each_member's_sign": {"agree": 4, "disagree": 0}, "on_each_pair's_order": {"agree": 1, "disagree": 2, "too_close_to_tell": 3}}, "HSE06-D3(BJ) against r²SCAN+rVV10": {"on_each_member's_sign": {"agree": 4, "disagree": 0}, "on_each_pair's_order": {"agree": 3, "disagree": 0, "too_close_to_tell": 3}, "mean_difference": 0.0575, "mean_absolute_difference_as_percent_of_the_mean_size": 4.9, "mean_absolute_difference_in_changes_between_members_as_percent_of_their_mean_size": 74.0}, "rev-vdW-DF2 against r²SCAN+rVV10": {"on_each_member's_sign": {"agree": 4, "disagree": 0}, "on_each_pair's_order": {"agree": 3, "disagree": 0, "too_close_to_tell": 3}, "mean_difference": 0.117, "mean_absolute_difference_as_percent_of_the_mean_size": 9.9, "mean_absolute_difference_in_changes_between_members_as_percent_of_their_mean_size": 22.0}, "ωB97M-V against r²SCAN+rVV10": {"on_each_member's_sign": {"agree": 4, "disagree": 0}, "on_each_pair's_order": {"agree": 4, "disagree": 0, "too_close_to_tell": 2}, "mean_difference": -0.07, "mean_absolute_difference_as_percent_of_the_mean_size": 5.9, "mean_absolute_difference_in_changes_between_members_as_percent_of_their_mean_size": 24.0}, "RPBE against r²SCAN+rVV10": {"on_each_member's_sign": {"agree": 4, "disagree": 0}, "on_each_pair's_order": {"agree": 1, "disagree": 2, "too_close_to_tell": 3}, "mean_difference": 0.897, "mean_absolute_difference_as_percent_of_the_mean_size": 75.7, "mean_absolute_difference_in_changes_between_members_as_percent_of_their_mean_size": 158.0}}}, {"quantity": "the energy for the atom to leave with its ligands, in eV", "methods_and_checks": ["A model of a step in thermal atomic layer etching. Materials and reagents are varied systematically, so this pair needn't be a known or workable etch. Each value is the energy of its equation's right side less the left, so a large positive one is a very unfavourable step. What isn't in square brackets is a gas. Each gas is the one written molecule, though some would condense or form dimers, as those of Al and Ga do strongly. Plane-wave PAW DFT, with no zero-point terms. Learned potentials proposed the structures, r²SCAN+rVV10 converged them, and any other method is a single point on those. RPBE has no dispersion term, so can put a state that dispersion binds, as it does a large adsorbed molecule, far too high. This sort of step hasn't been checked against measurements on surfaces. With two or more ligands on the atom, one search alone can miss a far lower form. "], "members": [{"member": "CoCl₂", "note": "[Co with 1 NMe₃] → [vacancy] + CoCl₂(NMe₃). HSE06-D3(BJ) is less sure here.", "r²SCAN+rVV10": 2.59, "HSE06-D3(BJ)": 2.78, "rev-vdW-DF2": 1.86, "RPBE": 0.22, "ωB97M-V": 3.0}, {"member": "MgCl₂", "note": "[Mg with 1 NMe₃] → [vacancy] + MgCl₂(NMe₃).", "r²SCAN+rVV10": 3.1, "HSE06-D3(BJ)": 3.21, "rev-vdW-DF2": 2.82, "RPBE": 1.36, "ωB97M-V": 3.2}, {"member": "MnCl₂", "note": "[Mn with 1 NMe₃] → [vacancy] + MnCl₂(NMe₃).", "r²SCAN+rVV10": 2.75, "HSE06-D3(BJ)": 2.96, "rev-vdW-DF2": 2.26, "RPBE": 0.67, "ωB97M-V": 3.06}, {"member": "NiCl₂", "note": "[Ni with 1 NMe₃] → [vacancy] + NiCl₂(NMe₃).", "r²SCAN+rVV10": 3.23, "HSE06-D3(BJ)": 3.08, "rev-vdW-DF2": 2.73, "RPBE": 0.91, "ωB97M-V": 3.34}], "agreement": {"margin": 0.03, "all methods but RPBE": {"on_each_member's_sign": {"agree": 4, "disagree": 0}, "on_each_pair's_order": {"agree": 5, "disagree": 1}}, "all methods": {"on_each_member's_sign": {"agree": 4, "disagree": 0}, "on_each_pair's_order": {"agree": 5, "disagree": 1}}, "HSE06-D3(BJ) against r²SCAN+rVV10": {"on_each_member's_sign": {"agree": 4, "disagree": 0}, "on_each_pair's_order": {"agree": 5, "disagree": 1}, "mean_difference": 0.09, "mean_absolute_difference_as_percent_of_the_mean_size": 5.7, "mean_absolute_difference_in_changes_between_members_as_percent_of_their_mean_size": 51.1}, "rev-vdW-DF2 against r²SCAN+rVV10": {"on_each_member's_sign": {"agree": 4, "disagree": 0}, "on_each_pair's_order": {"agree": 5, "disagree": 1}, "mean_difference": -0.5, "mean_absolute_difference_as_percent_of_the_mean_size": 17.1, "mean_absolute_difference_in_changes_between_members_as_percent_of_their_mean_size": 59.9}, "ωB97M-V against r²SCAN+rVV10": {"on_each_member's_sign": {"agree": 4, "disagree": 0}, "on_each_pair's_order": {"agree": 6, "disagree": 0}, "mean_difference": 0.233, "mean_absolute_difference_as_percent_of_the_mean_size": 8.0, "mean_absolute_difference_in_changes_between_members_as_percent_of_their_mean_size": 49.8}, "RPBE against r²SCAN+rVV10": {"on_each_member's_sign": {"agree": 4, "disagree": 0}, "on_each_pair's_order": {"agree": 5, "disagree": 1}, "mean_difference": -2.13, "mean_absolute_difference_as_percent_of_the_mean_size": 72.9, "mean_absolute_difference_in_changes_between_members_as_percent_of_their_mean_size": 93.8}}}, {"quantity": "the energy of the whole removal from this site, in eV", "methods_and_checks": ["A model of a step in thermal atomic layer etching. Materials and reagents are varied systematically, so this pair needn't be a known or workable etch. Each value is the energy of its equation's right side less the left, so a large positive one is a very unfavourable step. What isn't in square brackets is a gas. Each gas is the one written molecule, though some would condense or form dimers, as those of Al and Ga do strongly. Plane-wave PAW DFT, with no zero-point terms. Learned potentials proposed the structures, r²SCAN+rVV10 converged them, and any other method is a single point on those. RPBE has no dispersion term, so can put a state that dispersion binds, as it does a large adsorbed molecule, far too high. This sort of step hasn't been checked against measurements on surfaces. With two or more ligands on the atom, one search alone can miss a far lower form. "], "members": [{"member": "CoCl₂", "note": "[surface] + NMe₃ → [vacancy] + CoCl₂(NMe₃). HSE06-D3(BJ) is less sure here.", "r²SCAN+rVV10": 1.41, "HSE06-D3(BJ)": 1.69, "rev-vdW-DF2": 0.83, "RPBE": 0.02, "ωB97M-V": 1.75}, {"member": "MgCl₂", "note": "[surface] + NMe₃ → [vacancy] + MgCl₂(NMe₃).", "r²SCAN+rVV10": 1.97, "HSE06-D3(BJ)": 2.09, "rev-vdW-DF2": 1.79, "RPBE": 1.01, "ωB97M-V": 2.0}, {"member": "MnCl₂", "note": "[surface] + NMe₃ → [vacancy] + MnCl₂(NMe₃).", "r²SCAN+rVV10": 1.6, "HSE06-D3(BJ)": 1.84, "rev-vdW-DF2": 1.23, "RPBE": 0.36, "ωB97M-V": 1.84}, {"member": "NiCl₂", "note": "[surface] + NMe₃ → [vacancy] + NiCl₂(NMe₃).", "r²SCAN+rVV10": 1.94, "HSE06-D3(BJ)": 1.91, "rev-vdW-DF2": 1.57, "RPBE": 0.62, "ωB97M-V": 2.01}], "agreement": {"margin": 0.03, "all methods but RPBE": {"on_each_member's_sign": {"agree": 4, "disagree": 0}, "on_each_pair's_order": {"agree": 5, "disagree": 0, "too_close_to_tell": 1}}, "all methods": {"on_each_member's_sign": {"agree": 3, "disagree": 0, "too_close_to_tell": 1}, "on_each_pair's_order": {"agree": 5, "disagree": 0, "too_close_to_tell": 1}}, "HSE06-D3(BJ) against r²SCAN+rVV10": {"on_each_member's_sign": {"agree": 4, "disagree": 0}, "on_each_pair's_order": {"agree": 5, "disagree": 0, "too_close_to_tell": 1}, "mean_difference": 0.152, "mean_absolute_difference_as_percent_of_the_mean_size": 9.7, "mean_absolute_difference_in_changes_between_members_as_percent_of_their_mean_size": 52.0}, "rev-vdW-DF2 against r²SCAN+rVV10": {"on_each_member's_sign": {"agree": 4, "disagree": 0}, "on_each_pair's_order": {"agree": 5, "disagree": 0, "too_close_to_tell": 1}, "mean_difference": -0.375, "mean_absolute_difference_as_percent_of_the_mean_size": 21.7, "mean_absolute_difference_in_changes_between_members_as_percent_of_their_mean_size": 59.4}, "ωB97M-V against r²SCAN+rVV10": {"on_each_member's_sign": {"agree": 4, "disagree": 0}, "on_each_pair's_order": {"agree": 5, "disagree": 0, "too_close_to_tell": 1}, "mean_difference": 0.17, "mean_absolute_difference_as_percent_of_the_mean_size": 9.8, "mean_absolute_difference_in_changes_between_members_as_percent_of_their_mean_size": 54.5}, "RPBE against r²SCAN+rVV10": {"on_each_member's_sign": {"agree": 3, "disagree": 0, "too_close_to_tell": 1}, "on_each_pair's_order": {"agree": 5, "disagree": 0, "too_close_to_tell": 1}, "mean_difference": -1.23, "mean_absolute_difference_as_percent_of_the_mean_size": 71.0, "mean_absolute_difference_in_changes_between_members_as_percent_of_their_mean_size": 67.8}}}, {"quantity": "the energy of the whole removal from the bulk crystal, in eV", "methods_and_checks": ["A model of a step in thermal atomic layer etching. Materials and reagents are varied systematically, so this pair needn't be a known or workable etch. Each value is the energy of its equation's right side less the left, so a large positive one is a very unfavourable step. What isn't in square brackets is a gas. Each gas is the one written molecule, though some would condense or form dimers, as those of Al and Ga do strongly. Plane-wave PAW DFT, with no zero-point terms. Learned potentials proposed the structures, r²SCAN+rVV10 converged them, and any other method is a single point on those. RPBE has no dispersion term, so can put a state that dispersion binds, as it does a large adsorbed molecule, far too high. This sort of step hasn't been checked against measurements on surfaces. With two or more ligands on the atom, one search alone can miss a far lower form. "], "members": [{"member": "CoCl₂", "note": "[Co's share of the crystal] + NMe₃ → CoCl₂(NMe₃).", "r²SCAN+rVV10": 0.87, "HSE06-D3(BJ)": 1.01, "rev-vdW-DF2": 0.59, "RPBE": -0.09, "ωB97M-V": 1.02}, {"member": "MgCl₂", "note": "[Mg's share of the crystal] + NMe₃ → MgCl₂(NMe₃).", "r²SCAN+rVV10": 1.29, "HSE06-D3(BJ)": 1.4, "rev-vdW-DF2": 1.14, "RPBE": 0.55, "ωB97M-V": 1.31}, {"member": "MnCl₂", "note": "[Mn's share of the crystal] + NMe₃ → MnCl₂(NMe₃).", "r²SCAN+rVV10": 1.08, "HSE06-D3(BJ)": 1.24, "rev-vdW-DF2": 0.82, "RPBE": 0.16, "ωB97M-V": 1.22}, {"member": "NiCl₂", "note": "[Ni's share of the crystal] + NMe₃ → NiCl₂(NMe₃).", "r²SCAN+rVV10": 1.13, "HSE06-D3(BJ)": 1.17, "rev-vdW-DF2": 0.85, "RPBE": 0.12, "ωB97M-V": 1.17}], "agreement": {"margin": 0.03, "all methods but RPBE": {"on_each_member's_sign": {"agree": 4, "disagree": 0}, "on_each_pair's_order": {"agree": 5, "disagree": 1}}, "all methods": {"on_each_member's_sign": {"agree": 3, "disagree": 1}, "on_each_pair's_order": {"agree": 5, "disagree": 1}}, "HSE06-D3(BJ) against r²SCAN+rVV10": {"on_each_member's_sign": {"agree": 4, "disagree": 0}, "on_each_pair's_order": {"agree": 5, "disagree": 1}, "mean_difference": 0.112, "mean_absolute_difference_as_percent_of_the_mean_size": 10.3, "mean_absolute_difference_in_changes_between_members_as_percent_of_their_mean_size": 29.8}, "rev-vdW-DF2 against r²SCAN+rVV10": {"on_each_member's_sign": {"agree": 4, "disagree": 0}, "on_each_pair's_order": {"agree": 5, "disagree": 0, "too_close_to_tell": 1}, "mean_difference": -0.243, "mean_absolute_difference_as_percent_of_the_mean_size": 22.2, "mean_absolute_difference_in_changes_between_members_as_percent_of_their_mean_size": 31.3}, "ωB97M-V against r²SCAN+rVV10": {"on_each_member's_sign": {"agree": 4, "disagree": 0}, "on_each_pair's_order": {"agree": 5, "disagree": 1}, "mean_difference": 0.0875, "mean_absolute_difference_as_percent_of_the_mean_size": 8.0, "mean_absolute_difference_in_changes_between_members_as_percent_of_their_mean_size": 37.4}, "RPBE against r²SCAN+rVV10": {"on_each_member's_sign": {"agree": 3, "disagree": 1}, "on_each_pair's_order": {"agree": 5, "disagree": 1}, "mean_difference": -0.907, "mean_absolute_difference_as_percent_of_the_mean_size": 83.1, "mean_absolute_difference_in_changes_between_members_as_percent_of_their_mean_size": 64.9}}}]}